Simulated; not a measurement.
{"material": "P-3m1 SrMg₂As₂(0001) on Fm-3m BaO(100)", "family": "junctions of semiconductors and insulators", "design": {"substrate": "BaO", "film": "SrMg2As2", "fit": 1}, "method": "One abrupt interface between two stoichiometric slabs in vacuum, at 0 K, with the film strained to the substrate. Indices are on the axes of each space group's standard setting. Each crystal was relaxed beforehand in r²SCAN+rVV10 in VASP. The learned potential PET-MAD ranked its faces and endings, and with D3 chose the arrangement, and but for magnetic metals and some other magnets set the film's thinning and inner displacements and each slab's far face, which DFT holds as they are. r²SCAN+rVV10 in our DFT code (PAW, 480 eV, dipole correction) relaxed up to 6 Å on each side of the interface, and the same atoms of each slab alone, for up to three pairs of endings. The values are those of the pair with the highest work of separation less the cost of its two cuts, which is the potential's less what the bare slabs gain in DFT. Band edges are those of the unstrained bulk crystals in HSE06, plus any spin–orbit shift from r²SCAN in VASP, lined up by the atoms' potentials in each slab's middle, and followed to the interface along any field there.", "check_against_measurements": {"summary": "The valence offsets were compared with published measurements on 103 pairs, whatever face was measured, and the conduction offsets on 40, many of them derived from measured gaps. They were 0.91 and 0.93 eV off (root mean square). Half of the valence offsets were within 0.38 eV, but 19 missed by over 1 eV, and the worst by 3.9 eV. Sorted afterwards, those with a face that is said to be made neutral by a partly filled plane, or with a warning of a field, did no better than predicting no change, and those with a gap of over 6 eV were about 1.2 eV off. The work and the dipole are unchecked. About a fifth of the library was added after this comparison: most of its magnets, ordered alloys and semimetals, every crystal of over 24 atoms, and those with Pr, Nd or a noble gas.", "properties": {"valence offset": {"bar": "missed, with a mean error in a change of 0.92 eV, against a bar of 0.35 and 1.76 for predicting no change", "least_change_taken_as_resolved": "0.95 eV"}, "conduction offset": {"bar": "missed, with a mean error in a change of 0.70 eV, against a bar of 0.35 and 1.42 for predicting no change", "least_change_taken_as_resolved": "0.95 eV"}}}, "known_limit": "Our DFT code often warns that a k-mesh, which is shifted off Γ, lacks the crystal's symmetry. For 107 bulk crystals with that warning, the HSE06 gaps were within 0.1 eV of VASP's. Its effect on the slabs is untested.", "warnings": ["Nothing tests how far the two crystals would react in time, or whether this interface could be grown. Other faces, endings or oxygen contents can give very different values."], "caution": "Some of these results are doubtful; see the notes after them.", "substrate": {"formula": "BaO", "space_group": "Fm-3m", "lattice_lengths_A": [5.516, 5.516, 5.516], "face": "(100)", "cells_in_the_ending": 1, "outer_planes_before_relaxing": "BaO, BaO at 2.8 Å", "on_the_relaxed_bare_face": "each element's outermost atom lies at a depth of 0.0 Å for Ba and 0.1 Å for O", "hse06_gap_eV": 3.23, "r2scan_rvv10_gap_without_spin_orbit_coupling_eV": 2.27, "spin_orbit_coupling_included": true, "bare_ionisation_energy_eV": 4.07, "bare_electron_affinity_eV": 0.85}, "film": {"formula": "SrMg2As2", "space_group": "P-3m1", "lattice_lengths_A": [4.402, 4.402, 7.389], "face": "(0001)", "cells_in_the_ending": 1, "outer_planes_before_relaxing": "Mg, As at 0.8 Å, Sr at 2.7 Å", "on_the_relaxed_bare_face": "each element's outermost atom lies at a depth of 0.0 Å for Mg, 0.6 Å for As and 2.5 Å for Sr", "note": "The lattice lengths are the unstrained crystal's, and the bare levels the strained film's.", "hse06_gap_eV": 1.86, "r2scan_rvv10_gap_without_spin_orbit_coupling_eV": 1.7, "spin_orbit_coupling_included": true, "bare_ionisation_energy_eV": 4.33, "bare_electron_affinity_eV": 2.47}, "fit": "7 cells of SrMg₂As₂(0001) on 8 of BaO(100), with [1-100] along [011], in 121.7 Å² and 217 atoms; the film is strained by +2.3% and +1.3% in the plane and −0.9% along its normal", "values": {"valence_offset_eV": 2.07, "conduction_offset_eV": 0.7, "work_of_separation_J_per_m2": 1.05, "shortest_distance_across_A": 1.97, "interface_dipole_eV": 2.32, "alignment": "staggered (type II), with the lower conduction edge in BaO and the higher valence edge in SrMg₂As₂"}, "standard_errors": {}, "definitions": {"valence_offset_eV": "The film's valence edge less the substrate's.", "conduction_offset_eV": "The film's conduction edge less the substrate's.", "work_of_separation_J_per_m2": "The energy to part the interface into two relaxed slabs, with the film still strained.", "shortest_distance_across_A": "The shortest distance between an atom of the substrate and one of the film.", "interface_dipole_eV": "How far joining raises the film's levels against the substrate's, from where a common vacuum level puts them."}, "search": ["the learned potential PET-MAD, with D3's dispersion, relaxed 32 placings, and has a work of separation of 1.15 J/m² for this one", "BaO ends, before relaxing and in one cell of its face, in BaO, BaO at 2.8 Å", "SrMg₂As₂ ends, before relaxing and in one cell of its face, in Mg, As at 0.8 Å, Sr at 2.7 Å"], "other_endings": [], "bonding": "shortest distance across 1.97 Å (Mg–O, the film's atom first); contacts within 1.17 times their covalent radii and 0.7 Å of both atoms' shortest: Mg–O 4.9 per nm² at 1.97–2.06 Å, As–Ba 7.4 per nm² at 3.29–3.89 Å, Mg–Ba 1.6 per nm² at 3.41–3.76 Å", "structure": {"cell_A": [[-7.801, 0.0, 0.0], [-3.901, -15.603, 0.0], [0.0, 0.0, 51.84]], "symbols": "Ba O Ba O Ba O Ba O Ba O Ba O Ba O Ba O Ba O Ba O Ba O Ba O Ba O Ba O Ba O Ba O Ba O Ba O Ba O Ba O Ba O Ba O Ba O Ba O Ba O Ba O Ba O Ba O Ba O Ba O Ba O Ba O Ba O Ba O Ba O Ba O Ba O Ba O Ba O Ba O Ba O Ba O Ba O Ba O Ba O Ba O Ba O Ba O Ba O Ba O Ba O Ba O Ba O Ba O Ba O Ba O Mg As Sr As Mg Mg As Sr As Mg Mg As Sr As Mg Mg As Sr As Mg Mg As Sr As Mg Mg As Sr As Mg Mg As Sr As Mg Mg As Sr As Mg Mg As Sr As Mg Mg As Sr As Mg Mg As Sr As Mg Mg As Sr As Mg Mg As Sr As Mg Mg As Sr As Mg Mg As Sr As Mg Mg As Sr As Mg Mg As Sr As Mg Mg As Sr As Mg Mg As Sr As Mg Mg As Sr As Mg Mg As Sr As Mg", "substrate_atoms": 112, "positions_from_the_learned_potential_A": [[-7.8, -7.8, 6.51], [-5.86, -9.76, 6.65], [-5.85, -9.75, 9.24], [-7.81, -7.8, 9.18], [-7.8, -7.8, 12.02], [-5.85, -9.75, 12.02], [-5.85, -9.75, 14.78], [-7.8, -7.8, 14.78], [-7.8, -7.8, 17.54], [-5.85, -9.75, 17.54], [-5.8, -9.76, 20.26], [-7.84, -7.77, 20.28], [-7.62, -11.71, 23.06], [-5.82, -9.75, 22.77], [-7.8, -3.9, 6.51], [-5.86, -5.86, 6.65], [-5.85, -5.85, 9.24], [-7.81, -3.9, 9.18], [-7.8, -3.9, 12.02], [-5.85, -5.85, 12.02], [-5.85, -5.85, 14.78], [-7.8, -3.9, 14.78], [-7.8, -3.9, 17.54], [-5.85, -5.85, 17.54], [-5.87, -5.91, 20.32], [-7.84, -3.86, 20.27], [-7.85, -7.91, 22.97], [-6.08, -5.88, 23.15], [-0.0, -0.0, 6.51], [-5.86, -1.96, 6.65], [-5.85, -1.95, 9.24], [-3.91, -15.6, 9.18], [-7.8, -0.0, 12.02], [-5.85, -1.95, 12.02], [-5.85, -1.95, 14.78], [-7.8, -0.0, 14.78], [-7.8, -0.0, 17.54], [-5.85, -1.95, 17.54], [-5.85, -1.94, 20.3], [-7.77, -0.05, 20.38], [-7.92, -3.77, 22.88], [-5.84, -2.17, 23.23], [-3.9, -7.8, 6.51], [-9.76, -9.76, 6.65], [-9.75, -9.75, 9.24], [-3.91, -7.8, 9.18], [-3.9, -7.8, 12.02], [-9.75, -9.75, 12.02], [-9.75, -9.75, 14.78], [-3.9, -7.8, 14.78], [-3.9, -7.8, 17.54], [-9.75, -9.75, 17.54], [-9.76, -9.77, 20.31], [-3.88, -7.77, 20.39], [-3.87, -11.73, 23.2], [-9.69, -9.78, 23.36], [-3.9, -3.9, 6.51], [-1.96, -5.86, 6.65], [-1.95, -5.85, 9.24], [-3.91, -3.9, 9.18], [-3.9, -3.9, 12.02], [-1.95, -5.85, 12.02], [-1.95, -5.85, 14.78], [-3.9, -3.9, 14.78], [-3.9, -3.9, 17.54], [-1.95, -5.85, 17.54], [-1.99, -5.9, 20.3], [-3.9, -3.92, 20.34], [-4.04, -8.0, 23.43], [-1.93, -5.72, 23.24], [-3.9, -0.0, 6.51], [-1.96, -1.96, 6.65], [-1.95, -1.95, 9.24], [-7.81, -15.6, 9.18], [-3.9, -0.0, 12.02], [-1.95, -1.95, 12.02], [-1.95, -1.95, 14.78], [-3.9, -0.0, 14.78], [-3.9, -0.0, 17.54], [-1.95, -1.95, 17.54], [-1.96, -1.91, 20.25], [-3.93, -0.05, 20.31], [-3.94, -4.0, 22.98], [-2.01, -1.81, 23.24], [-7.8, -11.7, 6.51], [-5.86, -13.66, 6.65], [-5.85, -13.65, 9.24], [-7.81, -11.7, 9.18], [-7.8, -11.7, 12.02], [-5.85, -13.65, 12.02], [-5.85, -13.65, 14.78], [-7.8, -11.7, 14.78], [-7.8, -11.7, 17.54], [-5.85, -13.65, 17.54], [-5.79, -13.61, 20.24], [-7.87, -11.71, 20.31], [-7.7, -15.48, 23.01], [-5.79, -13.62, 22.74], [-3.9, -11.7, 6.51], [-9.76, -13.66, 6.65], [-9.75, -13.65, 9.24], [-3.91, -11.7, 9.18], [-3.9, -11.7, 12.02], [-9.75, -13.65, 12.02], [-9.75, -13.65, 14.78], [-3.9, -11.7, 14.78], [-3.9, -11.7, 17.54], [-9.75, -13.65, 17.54], [-9.72, -13.64, 20.29], [-3.8, -11.71, 20.36], [-3.89, -15.47, 23.15], [-9.66, -13.72, 23.35], [-8.14, -3.0, 45.33], [-1.64, -0.77, 44.77], [-6.83, -0.77, 42.79], [-8.14, -3.0, 40.9], [-1.64, -0.78, 40.1], [-8.13, -3.0, 38.2], [-1.64, -0.77, 37.41], [-6.84, -0.77, 35.49], [-8.14, -3.0, 33.58], [-1.64, -0.78, 32.78], [-8.13, -3.0, 30.89], [-1.64, -0.79, 30.1], [-6.88, -0.76, 28.13], [-8.1, -3.29, 26.2], [-2.04, -1.67, 25.21], [-4.24, -5.23, 45.33], [-5.54, -3.0, 44.77], [-2.93, -3.0, 42.79], [-4.24, -5.23, 40.9], [-5.54, -3.0, 40.1], [-4.23, -5.23, 38.2], [-5.54, -3.0, 37.41], [-2.94, -3.0, 35.49], [-4.24, -5.23, 33.58], [-5.54, -3.0, 32.78], [-4.23, -5.23, 30.89], [-5.55, -3.0, 30.1], [-2.98, -3.01, 28.22], [-4.25, -4.97, 26.23], [-5.77, -2.43, 25.21], [-4.24, -9.69, 45.33], [-5.54, -7.46, 44.77], [-2.93, -7.46, 42.79], [-4.24, -9.69, 40.9], [-5.54, -7.46, 40.1], [-4.23, -9.69, 38.2], [-5.54, -7.46, 37.41], [-2.94, -7.46, 35.49], [-4.24, -9.69, 33.58], [-5.54, -7.46, 32.78], [-4.23, -9.69, 30.89], [-5.53, -7.45, 30.11], [-3.02, -7.46, 28.09], [-4.16, -9.78, 26.31], [-6.32, -5.88, 25.1], [-8.14, -7.46, 45.33], [-1.64, -5.23, 44.77], [-6.83, -5.23, 42.79], [-8.14, -7.46, 40.9], [-1.64, -5.23, 40.1], [-8.13, -7.46, 38.2], [-1.64, -5.23, 37.41], [-6.84, -5.23, 35.49], [-8.14, -7.46, 33.58], [-1.64, -5.23, 32.78], [-8.13, -7.46, 30.89], [-1.65, -5.23, 30.1], [-6.85, -5.23, 28.28], [-8.2, -7.44, 26.24], [-1.85, -5.53, 25.24], [-4.24, -14.15, 45.33], [-5.54, -11.92, 44.77], [-10.74, -11.92, 42.79], [-4.24, -14.15, 40.9], [-5.54, -11.92, 40.1], [-4.23, -14.15, 38.2], [-5.54, -11.92, 37.41], [-10.74, -11.92, 35.49], [-4.24, -14.15, 33.58], [-5.54, -11.92, 32.78], [-4.23, -14.15, 30.89], [-5.54, -11.92, 30.07], [-10.64, -11.92, 28.25], [-4.23, -14.22, 26.26], [-5.5, -11.98, 26.19], [-8.14, -11.92, 45.33], [-9.44, -9.69, 44.77], [-6.83, -9.69, 42.79], [-8.14, -11.92, 40.9], [-9.44, -9.69, 40.1], [-8.13, -11.92, 38.2], [-9.44, -9.69, 37.41], [-6.84, -9.69, 35.49], [-8.14, -11.92, 33.58], [-9.44, -9.69, 32.78], [-8.13, -11.92, 30.89], [-9.43, -9.67, 30.1], [-6.83, -9.55, 28.12], [-8.1, -11.87, 26.36], [-9.5, -9.78, 25.38], [-4.24, -0.77, 45.33], [-9.44, -14.15, 44.77], [-6.83, -14.15, 42.79], [-4.24, -0.77, 40.9], [-9.44, -14.15, 40.1], [-4.23, -0.77, 38.2], [-9.44, -14.15, 37.41], [-6.84, -14.15, 35.49], [-4.24, -0.77, 33.58], [-9.44, -14.15, 32.78], [-4.23, -0.77, 30.89], [-9.43, -14.17, 30.11], [-6.85, -14.25, 28.19], [-4.27, -0.65, 26.26], [-9.54, -13.87, 25.37]], "relaxed_positions_A": [[-7.8, -7.8, 6.51], [-5.86, -9.76, 6.65], [-5.85, -9.75, 9.24], [-7.81, -7.8, 9.18], [-7.8, -7.8, 12.02], [-5.85, -9.75, 12.02], [-5.85, -9.75, 14.78], [-7.8, -7.8, 14.78], [-7.8, -7.8, 17.54], [-5.85, -9.75, 17.54], [-5.78, -9.76, 20.27], [-7.84, -7.76, 20.25], [-7.58, -11.69, 23.1], [-5.83, -9.7, 22.75], [-7.8, -3.9, 6.51], [-5.86, -5.86, 6.65], [-5.85, -5.85, 9.24], [-7.81, -3.9, 9.18], [-7.8, -3.9, 12.02], [-5.85, -5.85, 12.02], [-5.85, -5.85, 14.78], [-7.8, -3.9, 14.78], [-7.8, -3.9, 17.54], [-5.85, -5.85, 17.54], [-5.86, -5.92, 20.33], [-7.83, -3.86, 20.23], [-7.88, -7.9, 22.97], [-6.11, -5.86, 23.14], [-0.0, -0.0, 6.51], [-5.86, -1.96, 6.65], [-5.85, -1.95, 9.24], [-3.91, -15.6, 9.18], [-7.8, 0.0, 12.02], [-5.85, -1.95, 12.02], [-5.85, -1.95, 14.78], [-7.8, 0.0, 14.78], [-7.8, 0.0, 17.54], [-5.85, -1.95, 17.54], [-5.85, -1.94, 20.3], [-7.77, -0.04, 20.34], [-7.92, -3.77, 22.85], [-5.84, -2.17, 23.2], [-3.9, -7.8, 6.51], [-9.76, -9.76, 6.65], [-9.75, -9.75, 9.24], [-3.91, -7.8, 9.18], [-3.9, -7.8, 12.02], [-9.75, -9.75, 12.02], [-9.75, -9.75, 14.78], [-3.9, -7.8, 14.78], [-3.9, -7.8, 17.54], [-9.75, -9.75, 17.54], [-9.77, -9.77, 20.36], [-3.88, -7.76, 20.28], [-3.83, -11.73, 23.28], [-9.69, -9.8, 23.35], [-3.9, -3.9, 6.51], [-1.96, -5.86, 6.65], [-1.95, -5.85, 9.24], [-3.91, -3.9, 9.18], [-3.9, -3.9, 12.02], [-1.95, -5.85, 12.02], [-1.95, -5.85, 14.78], [-3.9, -3.9, 14.78], [-3.9, -3.9, 17.54], [-1.95, -5.85, 17.54], [-1.99, -5.9, 20.31], [-3.9, -3.91, 20.32], [-4.1, -7.97, 23.56], [-1.92, -5.71, 23.22], [-3.9, -0.0, 6.51], [-1.96, -1.96, 6.65], [-1.95, -1.95, 9.24], [-7.81, -15.6, 9.18], [-3.9, 0.0, 12.02], [-1.95, -1.95, 12.02], [-1.95, -1.95, 14.78], [-3.9, 0.0, 14.78], [-3.9, 0.0, 17.54], [-1.95, -1.95, 17.54], [-1.96, -1.9, 20.26], [-3.92, -0.05, 20.28], [-3.93, -3.99, 22.99], [-1.99, -1.79, 23.23], [-7.8, -11.7, 6.51], [-5.86, -13.66, 6.65], [-5.85, -13.65, 9.24], [-7.81, -11.7, 9.18], [-7.8, -11.7, 12.02], [-5.85, -13.65, 12.02], [-5.85, -13.65, 14.78], [-7.8, -11.7, 14.78], [-7.8, -11.7, 17.54], [-5.85, -13.65, 17.54], [-5.78, -13.6, 20.24], [-7.87, -11.7, 20.3], [-7.7, -15.48, 23.01], [-5.79, -13.62, 22.71], [-3.9, -11.7, 6.51], [-9.76, -13.66, 6.65], [-9.75, -13.65, 9.24], [-3.91, -11.7, 9.18], [-3.9, -11.7, 12.02], [-9.75, -13.65, 12.02], [-9.75, -13.65, 14.78], [-3.9, -11.7, 14.78], [-3.9, -11.7, 17.54], [-9.75, -13.65, 17.54], [-9.72, -13.62, 20.32], [-3.78, -11.71, 20.31], [-3.88, -15.47, 23.16], [-9.65, -13.71, 23.33], [-8.15, -3.02, 45.36], [-1.66, -0.79, 44.81], [-6.85, -0.79, 42.82], [-8.15, -3.02, 40.93], [-1.66, -0.79, 40.13], [-8.15, -3.02, 38.24], [-1.65, -0.79, 37.44], [-6.85, -0.79, 35.53], [-8.15, -3.02, 33.61], [-1.66, -0.79, 32.81], [-8.15, -3.02, 30.92], [-1.65, -0.81, 30.12], [-6.89, -0.77, 28.16], [-8.11, -3.32, 26.16], [-2.03, -1.65, 25.21], [-4.25, -5.25, 45.36], [-5.56, -3.02, 44.81], [-2.95, -3.02, 42.82], [-4.25, -5.25, 40.93], [-5.56, -3.02, 40.13], [-4.25, -5.25, 38.24], [-5.55, -3.02, 37.44], [-2.95, -3.02, 35.53], [-4.25, -5.25, 33.61], [-5.56, -3.02, 32.81], [-4.25, -5.25, 30.92], [-5.56, -3.01, 30.12], [-3.0, -3.04, 28.23], [-4.27, -5.02, 26.2], [-5.78, -2.44, 25.2], [-4.25, -9.7, 45.36], [-5.56, -7.48, 44.81], [-2.95, -7.48, 42.82], [-4.25, -9.71, 40.93], [-5.56, -7.48, 40.13], [-4.25, -9.71, 38.24], [-5.55, -7.48, 37.44], [-2.95, -7.48, 35.53], [-4.25, -9.71, 33.61], [-5.56, -7.48, 32.81], [-4.25, -9.71, 30.92], [-5.55, -7.46, 30.13], [-3.03, -7.48, 28.11], [-4.18, -9.83, 26.3], [-6.38, -5.81, 25.1], [-8.15, -7.48, 45.36], [-1.66, -5.25, 44.81], [-6.85, -5.25, 42.82], [-8.15, -7.48, 40.93], [-1.66, -5.25, 40.13], [-8.15, -7.48, 38.24], [-1.65, -5.25, 37.44], [-6.85, -5.25, 35.53], [-8.15, -7.48, 33.61], [-1.66, -5.25, 32.81], [-8.15, -7.48, 30.92], [-1.67, -5.25, 30.12], [-6.87, -5.25, 28.32], [-8.2, -7.47, 26.21], [-1.85, -5.54, 25.23], [-4.25, -14.16, 45.36], [-5.56, -11.94, 44.81], [-10.75, -11.94, 42.82], [-4.25, -14.16, 40.93], [-5.56, -11.94, 40.13], [-4.25, -14.16, 38.24], [-5.55, -11.93, 37.44], [-10.75, -11.94, 35.53], [-4.25, -14.16, 33.61], [-5.56, -11.94, 32.81], [-4.25, -14.16, 30.92], [-5.56, -11.94, 30.08], [-10.65, -11.94, 28.28], [-4.24, -14.23, 26.24], [-5.53, -12.01, 26.23], [-8.15, -11.93, 45.36], [-9.46, -9.71, 44.81], [-6.85, -9.71, 42.82], [-8.15, -11.94, 40.93], [-9.46, -9.71, 40.13], [-8.15, -11.93, 38.24], [-9.45, -9.71, 37.44], [-6.85, -9.71, 35.53], [-8.15, -11.94, 33.61], [-9.46, -9.71, 32.81], [-8.15, -11.93, 30.92], [-9.45, -9.68, 30.12], [-6.84, -9.56, 28.15], [-8.11, -11.89, 26.36], [-9.49, -9.79, 25.39], [-4.25, -0.79, 45.36], [-9.46, -14.17, 44.81], [-6.85, -14.17, 42.82], [-4.25, -0.79, 40.93], [-9.46, -14.17, 40.13], [-4.25, -0.79, 38.24], [-9.45, -14.16, 37.44], [-6.85, -14.17, 35.53], [-4.25, -0.79, 33.61], [-9.46, -14.17, 32.81], [-4.25, -0.79, 30.92], [-9.45, -14.19, 30.13], [-6.87, -14.27, 28.22], [-4.28, -0.65, 26.24], [-9.53, -13.89, 25.37]], "largest_force_eV_per_A": 0.045}, "notes_on_the_results": {"warnings": ["The joined cell has rearranged, moving an atom of Mg in SrMg₂As₂ by 1.9 Å, and another search could end elsewhere."]}, "run_times": ["structure search with the learned potential PET-MAD and D3 (217 atoms): 316 s on 16 vCPUs (AMD EPYC).", "r²SCAN+rVV10 potentials and edges of a bulk crystal in our DFT code, 2 runs (2 to 5 atoms): 4 to 5 s each on 16 vCPUs (AMD EPYC).", "HSE06 band edges of a bulk crystal in our DFT code, 2 runs (2 to 5 atoms): 5 to 12 s each on 16 vCPUs (AMD EPYC).", "r²SCAN+rVV10 relaxation of a slab in our DFT code, 3 runs (105 to 217 atoms): 35 to 1,173 s each on 16 vCPUs (AMD EPYC).", "r²SCAN+rVV10 single point of a slab in our DFT code, 3 runs (105 to 217 atoms): 57 to 651 s each on 16 vCPUs (AMD EPYC)."]}